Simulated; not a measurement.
{"series": "Selective deposition: Mo(CO)₆ [hexacarbonylmolybdenum] on a layer of iPrOH [isopropanol] on each surface", "what_changes": "the surface", "about": "These values are gathered from the members' own records, and the series may have further members that aren't given here. A pair of members is compared in the methods that have both. The methods disagree on it if two put it in opposite orders, each by more than any stated margin, and it's otherwise too close to tell if one is within that margin. Signs are counted likewise. A percentage is null where the mean size is within the margin. Agreement between methods doesn't show that they're right.", "quantities": [{"quantity": "the whole precursor's adsorption energy on the full layer, in eV", "methods_and_checks": ["Plane-wave PAW DFT on slabs in the DFT code. Learned potentials proposed the structures, r²SCAN+rVV10 converged them, and any other method is a single point on those. Energies have no zero-point terms. Each member has the fastest of its searched reactions, by transition-state theory at 250 °C and 10 Pa, so the sort can change along the series. A product can fall back until its by-product leaves, or until a further step uses it up, which is assumed to take a second. An H atom that splits off an arriving molecule on a metal is assumed not to return. The layer is one packing in a small periodic cell, on an ideal slab, and a missing molecule repeats in every cell. A real layer has a range of gaps, and boundaries and dirt, and can spread aside to make room. A co-reactant can also change it, as by hydrolysing a silane's remaining ligands. So these numbers don't say whether a real film grows. No barrier in a layer has been checked against a measurement. Forty cases on layers were searched again, from another seed and with twice the effort. In r²SCAN+rVV10, 76 bound states moved by 0.06 eV on average (5% of the binding), and three were lower by 0.2 to 0.9 eV. 126 reactions' tops moved by 0.15 eV (13% of their mean distance from the gas's level): 12 were lower by 0.2 to 1.3 eV, and 14 higher by 0.2 to 1.0. So the fastest rate at 250 °C moved over a hundredfold on 17 of 75 faces. Both searches share their potentials and their rules for sites, and can miss the same path. These are calculated steps on ideal slabs, and no forecast of whether or where a film grows, even where the methods agree. A rule that we built on such steps called 22 of 50 published cases of selective deposition rightly (44%), where always saying “no selectivity” gets 25."], "members": [{"member": "amorphous Al₂O₃ with 7.2 OH per nm²", "r²SCAN+rVV10": -0.5, "rev-vdW-DF2": -0.33, "optB88-vdW": -0.61, "HSE06-D3(BJ)": -0.48, "ωB97M-V": -0.58}, {"member": "bare Mo(110)", "r²SCAN+rVV10": -0.36, "rev-vdW-DF2": -0.25, "optB88-vdW": -0.51}, {"member": "bare W(110)", "note": "It binds more strongly beyond a barrier to its entry.", "r²SCAN+rVV10": -0.46, "rev-vdW-DF2": -0.33, "optB88-vdW": -0.59}]}, {"quantity": "the energy of the fastest reaction's top on the full layer, from the reactants, in eV"}, {"quantity": "the whole precursor's adsorption energy on the layer with one molecule missing, in eV", "methods_and_checks": ["Plane-wave PAW DFT on slabs in the DFT code. Learned potentials proposed the structures, r²SCAN+rVV10 converged them, and any other method is a single point on those. Energies have no zero-point terms. Each member has the fastest of its searched reactions, by transition-state theory at 250 °C and 10 Pa, so the sort can change along the series. A product can fall back until its by-product leaves, or until a further step uses it up, which is assumed to take a second. An H atom that splits off an arriving molecule on a metal is assumed not to return. The layer is one packing in a small periodic cell, on an ideal slab, and a missing molecule repeats in every cell. A real layer has a range of gaps, and boundaries and dirt, and can spread aside to make room. A co-reactant can also change it, as by hydrolysing a silane's remaining ligands. So these numbers don't say whether a real film grows. No barrier in a layer has been checked against a measurement. Forty cases on layers were searched again, from another seed and with twice the effort. In r²SCAN+rVV10, 76 bound states moved by 0.06 eV on average (5% of the binding), and three were lower by 0.2 to 0.9 eV. 126 reactions' tops moved by 0.15 eV (13% of their mean distance from the gas's level): 12 were lower by 0.2 to 1.3 eV, and 14 higher by 0.2 to 1.0. So the fastest rate at 250 °C moved over a hundredfold on 17 of 75 faces. Both searches share their potentials and their rules for sites, and can miss the same path. These are calculated steps on ideal slabs, and no forecast of whether or where a film grows, even where the methods agree. A rule that we built on such steps called 22 of 50 published cases of selective deposition rightly (44%), where always saying “no selectivity” gets 25."], "members": [{"member": "amorphous Al₂O₃ with 7.2 OH per nm²", "r²SCAN+rVV10": -0.7, "rev-vdW-DF2": -0.49, "optB88-vdW": -0.84, "HSE06-D3(BJ)": -0.69, "ωB97M-V": -0.77}, {"member": "bare Mo(110)", "r²SCAN+rVV10": -0.54, "rev-vdW-DF2": -0.38, "optB88-vdW": -0.63}, {"member": "bare W(110)", "note": "It binds more strongly beyond a barrier to its entry.", "r²SCAN+rVV10": -0.45, "rev-vdW-DF2": -0.26, "optB88-vdW": -0.52}]}, {"quantity": "the energy of the fastest reaction's top on the layer with one molecule missing, from the reactants, in eV"}]}